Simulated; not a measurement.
{"formula": "Bi2RuO6", "space_group": "C2/m", "property": "altermagnetism and spin splitting", "method": {"name": "r²SCAN", "program": "dft", "known_error": "Its classing of a given order agreed with a second analysis for all 137 antiferromagnets in our tests, so it is as sure as the calculated order and structure."}, "notes": ["The values leave out spin–orbit coupling.", "The remaining notes are on the crystal's structure and ground state.", "The ground state's band edges weren't searched for again with spin–orbit coupling, so its gap with that may be too wide. The ground state's two gaps alone don't show whether spin–orbit coupling has inverted the bands.", "The magnetic orders were compared without spin–orbit coupling, which is strong on Ru, and can change which is lowest.", "r²SCAN can choose the wrong magnetic order, or give one to a crystal that really has none."], "caution": "The crystal's structure or ground state is in some doubt; see the notes after the results.", "structure": {"cell": {"a": 15.846, "b": 3.809, "c": 8.064, "beta": 102}, "sites": [["Bi", "4i", 0.1629, 0, 0.0712], ["Bi", "4i", 0.177, 0, 0.6068], ["Ru", "4i", 0.4977, 0, 0.2951], ["O", "4i", 0.0045, 0, 0.7016], ["O", "4i", 0.2312, 0, 0.3635], ["O", "4i", 0.2549, 0, 0.8826], ["O", "4i", 0.3887, 0, 0.1693], ["O", "4i", 0.4258, 0, 0.8363], ["O", "4i", 0.4222, 0, 0.4894]], "relaxed_in": "r²SCAN", "starting_structure": "a guess, made by putting other elements into another crystal's structure, and relaxing or resizing it with learned potentials"}, "values": {"is_altermagnet": false, "largest_spin_moment_within_a_sphere_μB": 0.64}, "ground_state": {"method": "r²SCAN", "program": "dft", "energy_above_hull_meV_per_atom": 0, "magnetic_order": "antiferromagnetic"}, "notes_on_the_results": {"notes": ["In the calculated order, spins are opposed in all of the Ru–Ru pairs at 3.29 Å and in all at 3.81 Å. The real crystal's pattern can be another.", "It isn't an altermagnet, since a translation takes one spin's atoms to the other's, which makes the two spins' bands the same at every k-point. None of the orders that were searched is one.", "The remaining notes are on the crystal's structure and ground state.", "Without a U, the gap in r²SCAN of a compound with moments on an open d shell can be several times too narrow."]}}